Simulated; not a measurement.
{"title": "Ordered monolayers of R–C≡CH (R = octyl) on Si(111), with one H on each top Si atom", "method": "Plane-wave PAW DFT in VASP 6.6.1, at 0 K with no vibrations. rev-vdW-DF2 relaxed the structures, and r²SCAN+rVV10, optB88-vdW and BEEF-vdW are single points on those. The three vdW-DFs use VASP's recommended PAW datasets at 500 eV, and r²SCAN+rVV10 harder ones at 600 eV. The single points have real-space projectors, a dipole correction and on a metal a finer mesh of k-points than the relaxations. Smearing is Gaussian, of 0.15 eV on a metal and otherwise 0.03, and energies are extrapolated to none. At each density, rigid molecules with extended chains were packed from random starts, the learned potential PET-MAD-S with D3 relaxed and varied the best of those, and DFT relaxed the lowest few. The free molecule is the lowest of up to four conformers, with its chain extended.", "known_errors": "This kind of calculation missed our marks against measured monolayers, each of which was compared at its measured density, or else at the one with the lowest energy per molecule. For 33 layers the change of work function was off by 0.5 to 0.6 eV (69 to 87%, by the functional), mostly too negative, which is about as poor as guessing one value. Only 8 of those were measured from a clean face, and there rev-vdW-DF2 was off by 0.4 eV (56%). The tilts of 22 were off by 23° (109%), mostly too large. The thicknesses of 13 were off by 18%, and the densities of 18 by 19%, both mostly too small. The energies are unchecked. A second, harder search of 55 random layers found a packing over 0.1 eV lower for 3 of them, by up to 0.3 eV (16%). It moved their changes of work function, which depend strongly on the packing, by about 0.14 eV (12%) on average, and by up to 1.6 eV. Finer k-points moved 16 layers' energies by at most 0.02 eV (0.3% on average). The layer is a perfect crystal with at most three molecules in its cell, on a flat face. So small a cell can space the heads unevenly, which overstates a layer's crowding. A real layer has disordered chains, domains and pinholes, and may rebuild the face, as thiolates do on Cu, Ag and Au by binding adatoms. The search started from the stated form of the head, with acidic protons free to move, so another form may be lower. No barrier to forming the layer, or to its falling apart, was calculated. The energies leave out the entropy that a gas loses on binding, and any solvent, so they don't by themselves say which density forms. ", "face": {"name": "Si(111), with one H on each top Si atom", "made": "The slab was cut from the bulk crystal, with 3 bilayers and an H-capped back. The lowest bilayer and its H are held. It keeps the lattice constants of r²SCAN+rVV10, and was relaxed again in each layer's own cell."}, "molecule": {"formula": "C₁₀H₁₈", "smiles": "C#CCCCCCCCC", "R": "octyl"}, "equation": "Si–H* + R–C≡CH → Si–CH=CHR*", "notation": "* marks what is on the face, and a negative energy is downhill from the clean face and the gas. A tilt is from the face's normal, and the thickness runs from the clean face's highest atom to each molecule's highest, both other than H, and is averaged over the cell's molecules. The change of work function is that of the vacuum level over the face, against that under the slab. It leaves out band bending.", "layers": [{"molecules_per_nm²": 5.21, "area_per_molecule_Å²": 19.2, "molecules_in_the_cell": 2, "k_points": "2×5", "energy_of_the_equation_per_molecule_eV": {"rev-vdW-DF2": -2.69, "r²SCAN+rVV10": -2.81, "optB88-vdW": -2.98, "BEEF-vdW": -2.23}, "energy_per_area_in_rev-vdW-DF2_eV_per_nm²": -14.0, "change_of_work_function_eV": {"rev-vdW-DF2": -1.17, "r²SCAN+rVV10": -1.2, "optB88-vdW": -1.16, "BEEF-vdW": -1.18}, "tilt_of_each_tail_degrees": [33, 34], "thickness_Å": 11.4, "gauche_bonds_within_the_cell's_tails": 0, "each_molecule's_bonds_to_the_face_Å": ["C–Si 1.88", "C–Si 1.87"], "packings_relaxed_with_the_potential": 80, "DFT's_other_packings_above_it_eV_per_molecule": [0.02, 0.05]}, {"molecules_per_nm²": 3.91, "area_per_molecule_Å²": 25.6, "molecules_in_the_cell": 2, "k_points": "2×3", "energy_of_the_equation_per_molecule_eV": {"rev-vdW-DF2": -2.64, "r²SCAN+rVV10": -2.72, "optB88-vdW": -2.91, "BEEF-vdW": -2.39}, "energy_per_area_in_rev-vdW-DF2_eV_per_nm²": -10.3, "change_of_work_function_eV": {"rev-vdW-DF2": -0.97, "r²SCAN+rVV10": -0.99, "optB88-vdW": -0.97, "BEEF-vdW": -0.97}, "tilt_of_each_tail_degrees": [48, 49], "thickness_Å": 9.7, "gauche_bonds_within_the_cell's_tails": 0, "each_molecule's_bonds_to_the_face_Å": ["C–Si 1.87", "C–Si 1.87"], "packings_relaxed_with_the_potential": 80, "DFT's_other_packings_above_it_eV_per_molecule": [0.01, 0.01]}, {"molecules_per_nm²": 3.13, "area_per_molecule_Å²": 32.0, "molecules_in_the_cell": 2, "k_points": "2×3", "energy_of_the_equation_per_molecule_eV": {"rev-vdW-DF2": -2.53, "r²SCAN+rVV10": -2.57, "optB88-vdW": -2.76, "BEEF-vdW": -2.36}, "energy_per_area_in_rev-vdW-DF2_eV_per_nm²": -7.9, "change_of_work_function_eV": {"rev-vdW-DF2": -0.91, "r²SCAN+rVV10": -0.93, "optB88-vdW": -0.91, "BEEF-vdW": -0.91}, "tilt_of_each_tail_degrees": [57, 54], "thickness_Å": 8.9, "gauche_bonds_within_the_cell's_tails": 0, "each_molecule's_bonds_to_the_face_Å": ["C–Si 1.88", "C–Si 1.88"], "packings_relaxed_with_the_potential": 80, "DFT's_other_packings_above_it_eV_per_molecule": [0.0, 0.07]}], "between_the_densities": {"molecules_per_nm²_with_the_lowest_energy_per_molecule": {"rev-vdW-DF2": 5.21, "r²SCAN+rVV10": 5.21, "optB88-vdW": 5.21, "BEEF-vdW": 3.91}, "one_density_is_within_0.05_eV_of_the_lowest_in_every_method": false, "energy_of_each_added_molecule_eV": {"from 3.13 to 3.91 per nm²": {"rev-vdW-DF2": -3.1, "r²SCAN+rVV10": -3.3, "optB88-vdW": -3.5, "BEEF-vdW": -2.5}, "from 3.91 to 5.21 per nm²": {"rev-vdW-DF2": -2.8, "r²SCAN+rVV10": -3.1, "optB88-vdW": -3.2, "BEEF-vdW": -1.7}}, "note": "An added molecule's energy is a small difference between two layers, which magnifies their errors several times."}, "structure_of_one_layer": {"molecules_per_nm²": 3.91, "cell_Å": [[-3.844, 6.657, 0.0], [-5.766, -3.329, 0.0], [0.0, 0.0, 42.0]], "atoms_Å": ["Si -5.77 1.11 2.50 held", "H -5.77 1.11 1.00 held", "Si -1.92 3.33 3.28 held", "Si -3.84 -0.00 5.64", "Si -5.76 -1.11 6.45", "Si -1.93 -1.11 8.83", "Si -3.85 -2.26 9.56", "H -3.82 -2.31 11.07", "Si -3.84 -2.22 2.50 held", "H -3.84 -2.22 1.00 held", "Si 0.00 0.00 3.28 held", "Si -5.76 3.34 5.63", "Si -7.68 2.22 6.41", "Si -3.87 2.23 8.76", "Si -5.78 1.11 9.58", "Si -1.92 1.11 2.50 held", "H -1.92 1.11 1.00 held", "Si -3.84 0.00 3.28 held", "Si -0.00 0.00 5.64", "Si -1.92 -1.11 6.46", "Si -7.70 2.19 8.76", "Si -3.85 4.43 9.59", "Si -3.84 4.44 2.50 held", "H -3.84 4.44 1.00 held", "Si -5.77 3.33 3.28 held", "Si -1.91 3.33 5.63", "Si -3.84 2.22 6.41", "Si -5.77 -1.12 8.83", "Si -1.96 1.13 9.56", "H -1.99 1.17 11.07", "C -3.66 4.40 11.45", "C -4.21 5.25 12.33", "C -3.87 5.30 13.78", "C -2.79 6.37 14.08", "C -2.37 6.39 15.54", "C -1.19 7.32 15.82", "C -0.77 7.34 17.29", "C 0.45 8.22 17.57", "C 0.84 8.25 19.05", "C 2.05 9.15 19.32", "H -2.94 3.66 11.85", "H -4.91 6.02 11.97", "H -3.48 4.32 14.11", "H -4.76 5.52 14.39", "H -3.17 7.37 13.77", "H -1.91 6.17 13.44", "H -3.23 6.68 16.18", "H -2.10 5.36 15.86", "H -0.33 7.02 15.19", "H -1.45 8.35 15.50", "H -1.62 7.67 17.91", "H -0.55 6.30 17.61", "H 0.24 9.25 17.23", "H 1.31 7.87 16.97", "H -0.02 8.60 19.65", "H 1.05 7.22 19.39", "H 2.32 9.16 20.39", "H 2.93 8.80 18.76", "H 1.85 10.19 19.01", "C -5.72 1.29 11.45", "C -5.24 0.40 12.33", "C -5.04 0.70 13.79", "C -3.59 1.12 14.08", "C -3.37 1.51 15.54", "C -1.98 2.09 15.82", "C -1.76 2.47 17.28", "C -0.39 3.08 17.56", "C -0.16 3.41 19.03", "C 1.22 4.02 19.30", "H -6.02 2.28 11.84", "H -4.90 -0.59 11.99", "H -5.28 -0.19 14.41", "H -5.71 1.51 14.10", "H -3.33 1.98 13.43", "H -2.89 0.31 13.80", "H -4.13 2.26 15.84", "H -3.54 0.63 16.19", "H -1.21 1.35 15.51", "H -1.82 2.97 15.17", "H -2.55 3.19 17.59", "H -1.91 1.58 17.92", "H -0.26 3.99 16.95", "H 0.40 2.38 17.22", "H -0.95 4.12 19.37", "H -0.29 2.50 19.64", "H 1.37 4.24 20.37", "H 2.02 3.32 18.99", "H 1.36 4.95 18.73"]}, "run_times": ["rev-vdW-DF2 relaxation of a molecule in VASP, with the learned potential PET-MAD-S choosing the steps (28 atoms): 249 s on 32 vCPUs (AMD EPYC).", "single points of a molecule in VASP, in rev-vdW-DF2, optB88-vdW, BEEF-vdW (28 atoms): 320 s on 32 vCPUs (AMD EPYC).", "single points of a molecule in VASP, in r²SCAN+rVV10 (28 atoms): 280 s on 32 vCPUs (AMD EPYC).", "search over packings with the learned potential PET-MAD-S and D3, 3 runs (80 to 96 atoms): 324 to 927 s each on 32 vCPUs (AMD EPYC).", "rev-vdW-DF2 relaxation in VASP, with the learned potential PET-MAD-S choosing the steps, 9 runs (80 to 96 atoms): 145 to 1,778 s each on 32 vCPUs (AMD EPYC).", "rev-vdW-DF2 relaxation in VASP, with the learned potential PET-MAD-S choosing the steps, 6 runs (24 to 40 atoms): 170 to 399 s each on 16 vCPUs (AMD EPYC, Intel Xeon).", "single points in VASP, in rev-vdW-DF2, optB88-vdW, BEEF-vdW, 3 runs (80 to 96 atoms): 313 to 400 s each on 32 vCPUs (AMD EPYC).", "single points in VASP, in r²SCAN+rVV10, 6 runs (24 to 96 atoms): 161 to 444 s each on 32 vCPUs (AMD EPYC, Intel Xeon).", "single points in VASP, in rev-vdW-DF2, with spin, 3 runs (80 to 96 atoms): 377 to 846 s each on 32 vCPUs (AMD EPYC).", "rev-vdW-DF2 relaxation in VASP, with ASE's BFGS choosing the steps (24 atoms): 462 s on 16 vCPUs (Intel Xeon).", "single points in VASP, in rev-vdW-DF2, optB88-vdW, BEEF-vdW, 3 runs (24 to 40 atoms): 292 to 430 s each on 16 vCPUs (AMD EPYC, Intel Xeon)."]}